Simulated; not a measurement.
{"series": "On the (100) face of a rock-salt oxide, B(CH₃)₃ converts the oxide: a metal atom leaves with CH₃ ligands, and the rest of the reagent stays", "what_changes": "the compound", "about": "These values are gathered from the members' own records, and the series may have further members that aren't given here. A pair of members is compared in the methods that have both. The methods disagree on it if two put it in opposite orders, each by more than any stated margin, and it's otherwise too close to tell if one is within that margin. Signs are counted likewise. A percentage is null where the mean size is within the margin. Agreement between methods doesn't show that they're right.", "quantities": [{"quantity": "the energy of the conversion, in eV", "methods_and_checks": ["A model of a step in thermal atomic layer etching. Materials and reagents are varied systematically, so this pair needn't be a known or workable etch. Each value is the energy of its equation's right side less the left, so a large positive one is a very unfavourable step. What isn't in square brackets is a gas. Each gas is the one written molecule, though some would condense or form dimers, as those of Al and Ga do strongly. A conversion counts from the free reagent and the bare surface, so it includes the binding of all that stays. The merely adsorbed reagent may lie far lower, so a negative value doesn't show that the oxide is etched. Plane-wave PAW DFT, with no zero-point terms. Learned potentials proposed the structures, r²SCAN+rVV10 converged them, and any other method is a single point on those. RPBE has no dispersion term, so can put a state that dispersion binds, as it does a large adsorbed molecule, far too high. This sort of step hasn't been checked against measurements on surfaces. With two or more ligands on the atom, one search alone can miss a far lower form. "], "members": [{"member": "CaO", "note": "[surface] + B(CH₃)₃ → [converted surface, 1 CH₃] + Ca(CH₃)₂.", "r²SCAN+rVV10": 4.68, "HSE06-D3(BJ)": 4.67, "rev-vdW-DF2": 4.43, "RPBE": 4.0, "ωB97M-V": 4.67}, {"member": "MgO", "note": "[surface] + B(CH₃)₃ → [converted surface, 1 CH₃] + Mg(CH₃)₂.", "r²SCAN+rVV10": 4.38, "HSE06-D3(BJ)": 4.4, "rev-vdW-DF2": 4.03, "RPBE": 3.95, "ωB97M-V": 4.2}, {"member": "NiO", "note": "[surface] + B(CH₃)₃ → [converted surface, 1 CH₃] + Ni(CH₃)₂. In r²SCAN+rVV10 another spin of Ni(CH₃)₂ lies within 0.3 eV, which the other methods didn't calculate and may prefer. The Ni ion's spin changes, on which methods differ much. HSE06-D3(BJ) is less sure here.", "r²SCAN+rVV10": 2.49, "HSE06-D3(BJ)": 2.81, "rev-vdW-DF2": 1.03, "RPBE": 1.17, "ωB97M-V": 2.87}], "agreement": {"margin": 0.03, "all methods but RPBE": {"on_each_member's_sign": {"agree": 3, "disagree": 0}, "on_each_pair's_order": {"agree": 3, "disagree": 0}}, "all methods": {"on_each_member's_sign": {"agree": 3, "disagree": 0}, "on_each_pair's_order": {"agree": 3, "disagree": 0}}, "HSE06-D3(BJ) against r²SCAN+rVV10": {"on_each_member's_sign": {"agree": 3, "disagree": 0}, "on_each_pair's_order": {"agree": 3, "disagree": 0}, "mean_difference": 0.11, "mean_absolute_difference_as_percent_of_the_mean_size": 3.0, "mean_absolute_difference_in_changes_between_members_as_percent_of_their_mean_size": 15.1}, "rev-vdW-DF2 against r²SCAN+rVV10": {"on_each_member's_sign": {"agree": 3, "disagree": 0}, "on_each_pair's_order": {"agree": 3, "disagree": 0}, "mean_difference": -0.687, "mean_absolute_difference_as_percent_of_the_mean_size": 17.8, "mean_absolute_difference_in_changes_between_members_as_percent_of_their_mean_size": 55.3}, "ωB97M-V against r²SCAN+rVV10": {"on_each_member's_sign": {"agree": 3, "disagree": 0}, "on_each_pair's_order": {"agree": 3, "disagree": 0}, "mean_difference": 0.0633, "mean_absolute_difference_as_percent_of_the_mean_size": 4.9, "mean_absolute_difference_in_changes_between_members_as_percent_of_their_mean_size": 25.6}, "RPBE against r²SCAN+rVV10": {"on_each_member's_sign": {"agree": 3, "disagree": 0}, "on_each_pair's_order": {"agree": 3, "disagree": 0}, "mean_difference": -0.81, "mean_absolute_difference_as_percent_of_the_mean_size": 21.0, "mean_absolute_difference_in_changes_between_members_as_percent_of_their_mean_size": 40.6}}}]}